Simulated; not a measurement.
{"formula": "Ti3VRh2", "space_group": "Cmmm", "property": "plasma frequency and Fermi velocity", "method": {"name": "r²SCAN", "program": "The DFT code and BoltzTraP2 26.3.1", "known_error": "In our tests on 28 metals, its plasma frequencies missed the measured ones by 13% in the median and were mostly too high, most of all in the magnets Fe and FeSn, at 1.7 and 2.6 times the measured."}, "notes": ["BoltzTraP2 interpolated the bands from 5494 irreducible k-points. The sums over the Fermi surface are at 300 K, without spin–orbit coupling. The plasma frequency is Drude's, unscreened. All electrons are taken to have one mean free path λ, which isn't calculated. Correlations that make electrons heavier are left out.", "These are the figures of the magnetic order that is given, and can change much with that order.", "The remaining notes are on the crystal's structure and ground state.", "A non-collinear magnetic order, of which none was calculated, may be lower.", "r²SCAN can give a metal moments that are too large, or that the real one lacks, and can choose the wrong order."], "caution": "The crystal's structure or ground state is in some doubt; see the notes after the results.", "structure": {"cell": {"a": 4.399, "b": 13.145, "c": 3.049}, "sites": [["Ti", "2a", 0, 0, 0], ["Ti", "4i", 0, 0.3355, 0], ["V", "2c", 0.5, 0, 0.5], ["Rh", "4j", 0, 0.1676, 0.5]], "relaxed_in": "r²SCAN", "starting_structure": "a guess, made by putting other elements into another crystal's structure, and relaxing or resizing it with learned potentials"}, "values": {"plasma_frequency_eV": 2.54, "rms_fermi_velocity_1e5_m_per_s": 2.76, "resistivity_times_mean_free_path_1e-16_ohm_m2": 24.1, "lowest_plasma_frequency_eV": 2.11, "highest_plasma_frequency_eV": 2.73, "resistivity_times_mean_free_path_along_best_axis_1e-16_ohm_m2": 19.3, "resistivity_times_mean_free_path_along_worst_axis_1e-16_ohm_m2": 37.9}, "ground_state": {"method": "r²SCAN", "program": "dft", "energy_above_hull_meV_per_atom": 2, "magnetic_order": "antiferromagnetic"}, "notes_on_the_results": {"notes": ["The plasma frequency is 2.73 eV along a, 2.72 along c and 2.11 along b, with a root mean square of 2.54. On their own k-mesh, these sums have 0.48 states per eV and atom at the Fermi level.", "The resistivity times λ is 19.3 × 10⁻¹⁶ Ω m² along a, 21.5 along c and 37.9 along b, with a harmonic mean of 24.1.", "The remaining notes are on the crystal's structure and ground state.", "In its magnetic order, a distortion shifts atoms by up to 0.02 Å, which is averaged out in the structure that is given."]}, "run_times": {"this_property": ["r²SCAN single point with band energies, 42 runs (24 atoms, 288 k-points, spin-polarised): from 72 s (bands at 44 k-points) to 3.7 min (bands at 290 k-points) on 16 vCPUs, summing to 1.7 h.", "BoltzTraP2, band interpolation and Boltzmann transport, 5 runs (24 atoms): from 3 s (26 bands, 44 irreducible k-points) to 35 s (30 bands, 2,106 irreducible k-points) on 4 vCPUs, summing to 56 s.", "BoltzTraP2, band interpolation and Boltzmann transport (24 atoms, 30 bands, 5,494 irreducible k-points): 2.7 min on 32 vCPUs (AMD EPYC).", "Together these used 29 vCPU-hours."]}}